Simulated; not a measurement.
{"title": "Diffusion of Br through Ta₂N, as an interstitial", "series": ["Br in conducting nitrides, between the sites", "Light impurities in Ta₂N, between the sites"], "method": "Plane-wave PAW DFT in VASP 6.6.1, in a neutral periodic cell of the ideal crystal, of fixed size, with no spin–orbit coupling. The supercells have no spin, though PBEsol tested the guest's main structures for a moment. The learned potentials PET-OMat-S 1.0 and PET-MAD-S 1.6 proposed structures and shaped the optimiser's steps, and give none of the values. r²SCAN relaxed them with quicker settings: a coarse 2×2×2 k-mesh, a smearing of 0.2 eV, a cutoff of 400 eV, and softer PAW datasets, some with fewer semicore shells. Those also gave the guest's force constants, by central differences with the host held still. Its final energies are single points at 500 eV, with the recommended or harder datasets, on a 5×5×5 mesh in the coarse mesh's density (Harris's energy), extrapolated from a smearing of 0.1 eV to none. For those each structure was given any symmetry that it had within 0.1 Å, and stretched to those datasets' lattice, which was relaxed at 800 eV. r²SCAN+rVV10, PBEsol and RPBE gave single points at those structures on the coarse mesh, stretched to each one's own lattice (for r²SCAN+rVV10 only to first order, by the pressure), and take r²SCAN's correction for the mesh and its force constants. Each relaxed its own gases and elements.", "search": "Between them the potentials found 54 forms and tried 189 paths. r²SCAN's runs on those that could matter numbered 76 for single points, 6 for relaxations and 9 for searches for saddles. Each new saddle that converged was followed down to its ends. Twenty random cases were searched again, harder and from another seed but with the same potentials. They gave no path that was over 0.02 eV (1%) lower. The guest may push out a host atom that stays near, but the crystal has no other defect. In a real film, grain boundaries are often much faster than the lattice.", "definitions": "A migration barrier is the highest saddle of the lowest path found on which the guest can travel without end in those directions, over its lowest form. Directions are on the conventional cell's three axes. The diffusivity is a lone interstitial's, from harmonic transition-state theory for each hop found, summed over the crystal's network of them. It counts only the guest's own vibrations, and leaves out the host's, tunnelling, recrossing, expansion, melting and changes of phase. The theory fails where a barrier is under a few kT, and an error of 0.1 eV is 0.75 decades at 400 °C. The activation energy and D₀ are those of the tangent to ln D against 1/kT. The permeability is the interstitials' steady flux times a film's thickness, with 1 bar of each named gas on one side and no guest on the other. It assumes a dilute solution, surfaces in equilibrium with the gases, and that no compound of the guest forms, so under a reactive gas it's only a coefficient, to be scaled down to the guest's real activity. A relaxation volume is the defect's swelling of the crystal at a fixed shape: the rise in the cell's pressure times its volume, over the bulk modulus for an even scaling of the perfect crystal. A free crystal's can differ much where the crystal is anisotropic or its atoms shift under pressure, and a small one even in sign. The strain energy is roughly what the even swelling would release, and hasn't been taken off.", "known_errors": "We found no sound measurement for this sort of guest and host, so these values are unchecked. In tests, a still finer mesh moved barriers by up to 0.04 eV (3%) in eight cases, harder datasets at 600 eV by up to 0.01 eV (1%) in six, and a self-consistent density by as much in five. The fine mesh's own correction can be 0.2 eV (about 10%), so the path that the coarse one chose may not be quite the lowest. The cell's size wasn't tested. Relaxation volumes come from the coarse mesh, and were up to 12% off for five interstitials, and probably about 20% for copper's vacancy, though one doubtful test gave 50%. A hop that seemed to lie well under the highest had only one single point, which can miss its top.", "doubts": ["Some of these results are doubtful; see the notes after them."], "host": {"name": "Ta₂N", "structure": "ε-Fe₂N type, a hexagonal metal with half its octahedral holes filled", "space_group": "P-31m (162)", "r²SCAN lattice constants, Å": [5.297, 5.297, 4.936], "r²SCAN bulk modulus, under a uniform stretch with no relaxation, GPa": 302, "supercell": "108 sites, about 12 Å or more from their images", "formation energy, eV per atom": {"r²SCAN": -1.01, "r²SCAN+rVV10": -1.06, "PBEsol": -1.05, "RPBE": -0.78}, "r²SCAN mean Bader charges, e": {"Ta": 0.9, "N": -1.81}}, "traps": "In r²SCAN, the N vacancy binds this guest by 2.31 eV. In r²SCAN, the Ta vacancy binds this guest by 5.82 eV. With vacancies in equilibrium, r²SCAN has at most about 10^-25 of the guests as interstitials at 400 °C. So a measured diffusivity would be that much lower, unless the guest moves faster with vacancies, which wasn't calculated. Such traps lower the effective diffusivity, but not the steady permeation by interstitials.", "values": {"migration barrier within the (0 0 1) plane, eV": {"static": {"r²SCAN": 0.65, "r²SCAN+rVV10": 0.63, "PBEsol": 0.53, "RPBE": 0.58}, "with zero-point energies": {"r²SCAN": 0.64, "r²SCAN+rVV10": 0.62, "PBEsol": 0.52, "RPBE": 0.57}}, "migration barrier in all three dimensions, eV": {"static": {"r²SCAN": 2.27, "r²SCAN+rVV10": 2.34, "PBEsol": 2.39, "RPBE": 2.04}, "with zero-point energies": {"r²SCAN": 2.27, "r²SCAN+rVV10": 2.33, "PBEsol": 2.39, "RPBE": 2.04}}, "agreement": "r²SCAN, r²SCAN+rVV10, PBEsol and RPBE put the lowest static barrier from 0.53 to 0.65 eV, a spread of 18% of r²SCAN's value.", "diffusivity in the fastest direction": {"direction, in r²SCAN at 400 °C": "within the (0 0 1) plane", "log₁₀ D, with D in m²/s": {"100 °C": {"r²SCAN": -16.4, "r²SCAN+rVV10": -16.1, "PBEsol": -14.7, "RPBE": -15.4}, "400 °C": {"r²SCAN": -12.5, "r²SCAN+rVV10": -12.3, "PBEsol": -11.5, "RPBE": -11.9}, "800 °C": {"r²SCAN": -10.6, "r²SCAN+rVV10": -10.5, "PBEsol": -10.1, "RPBE": -10.3}}, "activation energy at 400 °C, eV": {"r²SCAN": 0.65, "r²SCAN+rVV10": 0.63, "PBEsol": 0.53, "RPBE": 0.58}, "log₁₀ D₀ at 400 °C, with D₀ in m²/s": {"r²SCAN": -7.6, "r²SCAN+rVV10": -7.6, "PBEsol": -7.6, "RPBE": -7.6}}, "diffusivity in the slowest direction": {"direction, in r²SCAN at 400 °C": "along [0 0 1]", "log₁₀ D, with D in m²/s": {"100 °C": {"r²SCAN": -37.7, "r²SCAN+rVV10": -38.6, "PBEsol": -39.3, "RPBE": -34.5}, "400 °C": {"r²SCAN": -24.0, "r²SCAN+rVV10": -24.5, "PBEsol": -24.9, "RPBE": -22.3}, "800 °C": {"r²SCAN": -17.6, "r²SCAN+rVV10": -18.0, "PBEsol": -18.2, "RPBE": -16.6}}, "activation energy at 400 °C, eV": {"r²SCAN": 2.27, "r²SCAN+rVV10": 2.34, "PBEsol": 2.39, "RPBE": 2.04}, "log₁₀ D₀ at 400 °C, with D₀ in m²/s": {"r²SCAN": -7.0, "r²SCAN+rVV10": -7.0, "PBEsol": -7.0, "RPBE": -7.0}}, "log₁₀ of the permeability in the fastest direction, in atoms m⁻¹ s⁻¹": {"under Br₂": {"100 °C": {"r²SCAN": -95.6, "r²SCAN+rVV10": -93.2, "PBEsol": -89.8, "RPBE": -98.1}, "400 °C": {"r²SCAN": -45.7, "r²SCAN+rVV10": -44.4, "PBEsol": -42.5, "RPBE": -47.1}, "800 °C": {"r²SCAN": -22.5, "r²SCAN+rVV10": -21.7, "PBEsol": -20.5, "RPBE": -23.4}}, "under HBr and H₂": {"100 °C": {"r²SCAN": -103.3, "r²SCAN+rVV10": -100.8, "PBEsol": -97.4, "RPBE": -104.9}, "400 °C": {"r²SCAN": -50.2, "r²SCAN+rVV10": -48.8, "PBEsol": -46.9, "RPBE": -51.1}, "800 °C": {"r²SCAN": -25.5, "r²SCAN+rVV10": -24.6, "PBEsol": -23.4, "RPBE": -26.0}}}}, "the lowest form, in r²SCAN": {"form": "The guest lies 0.83 Å from the nearest site, which is one of N. Sites with no atom of their own within 0.7 Å: N (0.8 Å from the guest), Ta (1.5 Å from the guest). An atom of Ta (2.3 Å from the guest) lies off the sites, or shares one. An atom of N (2.8 Å from the guest) lies off the sites, or shares one.", "guest's nearest atoms' distances, Å": {"Ta": [2.34, 2.42, 2.45, 2.56, 2.67, 2.99], "N": [2.81, 2.88, 2.91]}, "guest's Bader charge, e": -0.93, "guest's Bader volume, Å³": 17.1, "quanta of the guest's vibrations, meV": [20, 30, 43], "relaxation volume, Å³": 20.9, "strain energy of the fixed cell, eV": 0.29, "atoms around the guest (x y z from it, Å)": "Ta -1.58 -1.01 -1.40; Ta 2.07 0.83 -0.95; Ta 1.38 -0.79 1.86; Ta -1.86 0.76 1.58; Ta -0.87 2.34 -0.95; N 0.05 0.78 2.70; N -2.75 -0.77 0.39; N 2.79 -0.79 0.27; Ta 0.90 2.37 1.57; Ta 1.79 -2.29 -0.96; N 0.00 -2.27 -2.17; Ta -1.78 -2.29 1.61"}, "the highest saddle for travel within the (0 0 1) plane, in r²SCAN": {"on a hop in which": "the guest moves 1.25 Å", "form": "The guest lies 1.85 Å from the nearest site, which is one of Ta.", "guest's nearest atoms' distances, Å": {"Ta": [2.39, 2.39, 2.45, 2.45, 2.58, 2.58], "N": [2.67, 2.67, 2.86, 2.86]}, "guest's Bader charge, e": -0.93, "guest's Bader volume, Å³": 16.1, "quanta of the guest's vibrations across the path, meV": [34, 39], "relaxation volume, Å³": 19.4, "strain energy of the fixed cell, eV": 0.25, "atoms around the guest (x y z from it, Å)": "Ta 0.37 -1.71 -1.62; Ta 1.67 0.53 1.62; Ta 0.60 1.90 -1.43; Ta -1.34 -1.47 1.43; Ta -2.18 0.25 -1.36; Ta -1.31 1.77 1.36; N -0.41 0.20 -2.63; N -0.38 0.25 2.63; N -0.40 -2.84 0.04; N 2.26 1.76 -0.04; Ta 1.41 -2.82 1.20; Ta 3.15 0.19 -1.20; N -2.98 1.72 0.00"}, "the highest saddle for travel in all three dimensions, in r²SCAN": {"on a hop in which": "the guest moves 3.63 Å", "form": "The guest lies 1.73 Å from the nearest site, which is one of Ta. Sites with no atom of their own within 0.7 Å: Ta (1.7 Å from the guest), Ta (1.7 Å from the guest). An atom of Ta (2.4 Å from the guest) lies off the sites, or shares one. An atom of Ta (2.4 Å from the guest) lies off the sites, or shares one.", "guest's nearest atoms' distances, Å": {"Ta": [2.35, 2.36, 2.36, 2.56, 2.59], "N": [2.39, 2.46, 2.46]}, "guest's Bader charge, e": -0.64, "guest's Bader volume, Å³": 15.6, "quanta of the guest's vibrations across the path, meV": [38, 45], "relaxation volume, Å³": 26.9, "strain energy of the fixed cell, eV": 0.47, "atoms around the guest (x y z from it, Å)": "Ta 1.17 2.02 0.26; Ta 1.09 -2.06 -0.39; Ta -2.33 -0.08 -0.39; N -0.95 -1.64 -1.45; N 1.98 0.30 1.42; N -0.73 1.87 1.42; Ta 0.01 0.01 -2.56; Ta 0.12 0.20 2.58"}, "path": {"about": "These hops can be repeated without end, with any steps between forms that differ by under 0.35 Å, which are taken to have no barrier and aren't listed. Energies here are r²SCAN's with the quicker settings, which can be 0.1 eV or more off, over form A, which is the lowest. A form with no energy wasn't fully relaxed in DFT, and its shape may be a learned potential's. A is in none of these hops, so the barrier includes their forms' height over it, and reaching them from A may cost more.", "forms": {"A": {"energy, eV": 0.0, "form": "The guest lies 0.83 Å from the nearest site, which is one of N. Sites with no atom of their own within 0.7 Å: N (0.8 Å from the guest), Ta (1.5 Å from the guest). An atom of Ta (2.3 Å from the guest) lies off the sites, or shares one. An atom of N (2.8 Å from the guest) lies off the sites, or shares one.", "guest's nearest atoms' distances, Å": {"Ta": [2.34, 2.42, 2.45, 2.56, 2.67, 2.99], "N": [2.81, 2.88, 2.91]}}, "B": {"energy, eV": 0.49, "form": "The guest lies 1.53 Å from the nearest site, which is one of Ta. Sites with no atom of their own within 0.7 Å: Ta (1.5 Å from the guest), Ta (1.5 Å from the guest). An atom of Ta (2.3 Å from the guest) lies off the sites, or shares one. An atom of Ta (2.3 Å from the guest) lies off the sites, or shares one.", "guest's nearest atoms' distances, Å": {"Ta": [2.32, 2.32, 2.58, 2.58, 2.84, 2.84], "N": [2.77, 2.77, 2.79, 2.79]}}, "C": {"energy, eV": null, "form": "The guest lies 2.14 Å from the nearest site, which is one of Ta.", "guest's nearest atoms' distances, Å": {"Ta": [2.43, 2.44, 2.44, 2.44, 2.44, 2.44], "N": [2.62, 2.63, 3.04, 3.05, 3.05]}}}, "hops": [{"from": "B", "to": "C", "in which": "the guest moves 1.25 Å", "top, eV": 0.65}, {"from": "C", "to": "B", "in which": "the guest moves 1.25 Å", "top, eV": 0.65}]}, "notes_on_the_results": {"doubts": ["This crystal has empty places, and in the lowest interstitial at least one of its atoms has left its own site, which may take a high barrier. By the quicker settings, the guest in the undisturbed crystal lies about 0.2 eV higher, and would have a higher solution energy, a stronger binding to vacancies and perhaps a lower barrier, by up to that much.", "The fixed cell holds 0.29 eV of strain with the lowest interstitial, and in a larger one its energy would probably be lower by half of that or more.", "The fixed cell holds 0.47 eV of strain with the highest saddle of a further direction, and in a larger one its energy would probably be lower by half of that or more."]}, "run_times": ["a perfect crystal, relaxed in r²SCAN in VASP, 3 runs (1 to 9 atoms): 60 to 1,404 s each on 32 vCPUs (AMD EPYC, Intel Xeon).", "a perfect crystal, relaxed in PBEsol in VASP, 2 runs (1 to 9 atoms): 65 to 1,198 s each on 32 vCPUs (Intel Xeon).", "a perfect crystal, relaxed in RPBE in VASP, 2 runs (1 to 9 atoms): 53 to 1,016 s each on 32 vCPUs (AMD EPYC, Intel Xeon).", "a perfect crystal, relaxed in r²SCAN+rVV10 in VASP, 2 runs (1 to 9 atoms): 73 to 1,318 s each on 32 vCPUs (AMD EPYC).", "a reference gas, relaxed in r²SCAN in VASP, with its vibrations, 4 runs (2 atoms): 171 to 351 s each on 16 vCPUs (AMD EPYC).", "a reference gas, relaxed in PBEsol in VASP, with its vibrations, 4 runs (2 atoms): 78 to 195 s each on 16 vCPUs (AMD EPYC).", "a reference gas, relaxed in RPBE in VASP, with its vibrations, 4 runs (2 atoms): 80 to 185 s each on 16 vCPUs (AMD EPYC).", "a reference gas, relaxed in r²SCAN+rVV10 in VASP, with its vibrations, 4 runs (2 atoms): 389 to 1,448 s each on 16 vCPUs (AMD EPYC).", "single points in r²SCAN and r²SCAN+rVV10 in VASP, with Bader charges by critic2, and r²SCAN's levels on the fine mesh, 7 runs (108 to 109 atoms): 2,813 to 8,524 s each on 32 vCPUs (AMD EPYC, Intel Xeon).", "a PBEsol single point in VASP, on the coarse mesh, 7 runs (108 to 109 atoms): 512 to 1,016 s each on 16 vCPUs (AMD EPYC, Intel Xeon).", "a RPBE single point in VASP, on the coarse mesh, 7 runs (108 to 109 atoms): 806 to 1,140 s each on 16 vCPUs (AMD EPYC, Intel Xeon).", "a search for forms and paths with the learned potential PET-OMat-S 1.0, which only proposes structures (109 atoms): 1,224 s on 8 vCPUs (Intel Xeon).", "a search for forms and paths with the learned potential PET-MAD-S 1.6, which only proposes structures (109 atoms): 1,490 s on 8 vCPUs (Intel Xeon).", "the choice of the next runs, with any further paths from the learned potential PET-OMat-S 1.0, 8 runs: 3 to 264 s each on 4 vCPUs (AMD EPYC, Intel Xeon).", "a r²SCAN single point in VASP, to screen a proposed structure, 76 runs (109 atoms): 401 to 2,014 s each on 16 vCPUs (AMD EPYC, Intel Xeon).", "a r²SCAN relaxation in VASP, with the guest's force constants, 6 runs (109 atoms): 1,719 to 9,571 s each on 32 vCPUs (AMD EPYC, Intel Xeon).", "a r²SCAN search for a saddle in VASP, with the guest's force constants and a descent to its ends, 7 runs (109 atoms): 2,742 to 11,228 s each on 32 vCPUs (AMD EPYC, Intel Xeon).", "a r²SCAN search for a saddle in VASP, from an elastic band, with the guest's force constants and a descent to its ends, 2 runs (109 atoms): 3,612 to 13,104 s each on 32 vCPUs (AMD EPYC, Intel Xeon).", "PBEsol single points in VASP, with and without spin, 2 runs (109 atoms): 1,497 to 1,778 s each on 16 vCPUs (AMD EPYC, Intel Xeon)."]}